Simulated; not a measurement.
{"material": "Pm-3m ThTe(110) on Cmc2₁ Si₂N₂O(110)", "family": "metals on semiconductors and insulators", "design": {"substrate": "Si2N2O", "film": "ThTe", "fit": 1}, "method": "One abrupt interface between two stoichiometric slabs in vacuum, at 0 K, with the film strained to the substrate. Indices are on the axes of each space group's standard setting. Each crystal was relaxed beforehand in r²SCAN+rVV10 in VASP. The learned potential PET-MAD ranked its faces and endings, and with D3 chose the arrangement, and but for magnetic metals and some other magnets set the film's thinning and inner displacements and each slab's far face, which DFT holds as they are. r²SCAN+rVV10 in our DFT code (PAW, 480 eV, dipole correction) relaxed up to 6 Å on each side of the interface, and the same atoms of each slab alone, for up to three pairs of endings. The values are those of the pair with the highest work of separation less the cost of its two cuts, which is the potential's less what the bare slabs gain in DFT. Band edges are those of the unstrained bulk crystals in HSE06, plus any spin–orbit shift from r²SCAN in VASP, lined up by the atoms' potentials in each slab's middle, and followed to the interface along any field there.", "check_against_measurements": {"summary": "The barriers were compared with published measurements on 249 pairs, whatever face was measured and with a pair's two barriers related by its measured gap, and were 0.45 eV off for electrons and 0.53 for holes (root mean square), with the largest misses on wide gaps. Their differences between two substrates under one metal beat predicting none, though for electrons only narrowly without the gaps of over 5 eV, but those between two metals on one substrate didn't: they were 0.44 eV off against 0.38, though 70% of those measured at 0.2 eV or more had the right sign. The works were compared with those of 62 pairs, mostly from liquid drops on ceramics or glass and then raised by 28% (the median by which the solid metals' calculated surface energies exceed their liquids' measured surface tensions), and were 0.76 J/m² too high on average, most of all on nitrides, SiC and diamond, and their differences were worse than predicting none (1.04 against 0.54 J/m²). The dipole is unchecked. Where two metals' barriers were calculated to differ by 0.65 eV or more, the measured difference was typically a third of that, so a ranking of metals is the calculation's, and may not hold in real contacts. The 25 electron barriers that were calculated at 0.6 eV or less, with 1.5 eV or more for holes, were 0.5 eV too low on average. About a fifth of the library was added after this comparison: most of its magnets, ordered alloys and semimetals, every crystal of over 24 atoms, and those with Pr, Nd or a noble gas. Eleven electron barriers with those metals, seven of them Cr's, were then 0.77 eV off, or 0.43 without Cr on BN, which was 2.2 eV too low. Three more were stopped unfinished.", "properties": {"electron barrier": {"bar": "missed, with an error in a change of substrate of 0.63 eV, against a bar of 0.40 and 1.31 for predicting no change", "least_change_taken_as_resolved": "0.65 eV"}, "hole barrier": {"bar": "missed, with an error in a change of substrate of 0.80 eV, against a bar of 0.40 and 1.71 for predicting no change", "least_change_taken_as_resolved": "0.8 eV"}}, "failed": {"a barrier's change between two metals on one substrate": "an error of 0.44 eV, against a bar of 0.40 and 0.38 for predicting no change", "work of separation": "an error in a change of 1.04 J/m², against a bar of 0.45 and 0.54 for predicting no change"}}, "known_limit": "Against measurements of liquid metals on crystals with a gap, this method's works of separation did worse than predicting no change. They are those of ideal, clean faces, and can be many times the measured ones, above all on diamond, SiC and nitrides.", "warnings": ["Nothing tests how far the two crystals would react in time, or whether this interface could be grown. Other faces, endings or oxygen contents can give very different values."], "substrate": {"formula": "Si2N2O", "space_group": "Cmc2_1", "lattice_lengths_A": [8.874, 5.489, 4.849], "face": "(110)", "cells_in_the_ending": 1, "outer_planes_before_relaxing": "SiN, O at 0.6 Å, N at 1.2 Å, Si₂ at 1.6 Å", "on_the_relaxed_bare_face": "each element's outermost atom lies at a depth of 0.0 Å for N, 0.4 Å for Si and 0.5 Å for O", "hse06_gap_eV": 6.65, "r2scan_rvv10_gap_without_spin_orbit_coupling_eV": 5.54, "spin_orbit_coupling_included": false, "bare_ionisation_energy_eV": 7.83, "bare_electron_affinity_eV": 1.18}, "film": {"formula": "ThTe", "space_group": "Pm-3m", "lattice_lengths_A": [3.852, 3.852, 3.852], "face": "(110)", "cells_in_the_ending": 1, "outer_planes_before_relaxing": "ThTe, ThTe at 2.7 Å", "on_the_relaxed_bare_face": "each element's outermost atom lies at a depth of 0.0 Å for Te and 0.3 Å for Th", "note": "The lattice lengths are the unstrained crystal's, and the bare levels the strained film's.", "bare_work_function_eV": 2.65}, "fit": "5 cells of ThTe(110) on 4 of Si₂N₂O(110), with [1-10] along [1-10], in 101.2 Å² and 210 atoms; the film is strained by +0.7% and −4.2% in the plane and +1.8% along its normal", "values": {"electron_barrier_eV": 3.92, "hole_barrier_eV": 2.73, "work_of_separation_J_per_m2": 2.3, "shortest_distance_across_A": 2.19, "interface_dipole_eV": -2.45}, "standard_errors": {}, "definitions": {"electron_barrier_eV": "The substrate's conduction edge less the Fermi level.", "hole_barrier_eV": "The Fermi level less the substrate's valence edge.", "work_of_separation_J_per_m2": "The energy to part the interface into two relaxed slabs, with the film still strained.", "shortest_distance_across_A": "The shortest distance between an atom of the substrate and one of the film.", "interface_dipole_eV": "How far joining raises the film's levels against the substrate's, from where a common vacuum level puts them."}, "search": ["the learned potential PET-MAD, with D3's dispersion, relaxed 32 placings, and has a work of separation of 1.99 J/m² for this one", "Si₂N₂O ends, before relaxing and in one cell of its face, in SiN, O at 0.6 Å, N at 1.2 Å, Si₂ at 1.6 Å", "ThTe ends, before relaxing and in one cell of its face, in ThTe, ThTe at 2.7 Å"], "other_endings": [], "bonding": "shortest distance across 2.19 Å (Th–N, the film's atom first); contacts within 1.17 times their covalent radii and 0.7 Å of both atoms' shortest: Th–N 4.0 per nm² at 2.19–2.31 Å, Th–Si 3.0 per nm² at 2.81–2.89 Å", "structure": {"cell_A": [[0.0, 5.217, 0.0], [-19.395, 0.0, 0.0], [0.0, 0.0, 44.8]], "symbols": "N Si O N Si Si N O Si N N Si O N Si Si N O Si N N Si O N Si Si N O Si N N Si O N Si Si N O Si N N Si O N Si Si N O Si N N Si O N Si Si N O Si N N Si O N Si Si N O Si N N Si O N Si Si N O Si N N Si O N Si Si N O Si N N Si O N Si Si N O Si N N Si O N Si Si N O Si N N Si O N Si Si N O Si N N Si O N Si Si N O Si N N Si O N Si Si N O Si N N Si O N Si Si N O Si N N Si O N Si Si N O Si N Th Te Th Te Th Te Th Te Th Te Th Te Th Te Th Te Th Te Th Te Th Te Th Te Th Te Th Te Th Te Th Te Th Te Th Te Th Te Th Te Th Te Th Te Th Te Th Te Th Te", "substrate_atoms": 160, "positions_from_the_learned_potential_A": [[-13.82, 2.26, 6.96], [-12.32, 2.62, 7.38], [-11.73, 4.1, 7.49], [-11.37, 1.46, 8.12], [-9.67, 1.68, 8.36], [-12.12, 0.01, 8.64], [-13.8, 0.19, 8.93], [-14.33, 2.77, 9.6], [-9.7, 4.31, 10.05], [-11.38, 4.71, 10.11], [-13.8, 4.51, 11.59], [-12.13, 4.88, 11.65], [-11.87, 1.17, 12.18], [-11.37, 3.77, 12.74], [-9.7, 4.01, 13.06], [-12.12, 2.33, 13.3], [-13.8, 2.56, 13.61], [-14.29, 5.16, 14.17], [-9.7, 1.45, 14.71], [-11.37, 1.84, 14.77], [-13.8, 1.61, 16.25], [-12.12, 1.99, 16.31], [-11.87, 3.5, 16.85], [-11.37, 0.89, 17.41], [-9.7, 1.12, 17.73], [-12.12, 4.66, 17.96], [-13.8, 4.89, 18.28], [-14.29, 2.27, 18.84], [-9.69, 3.78, 19.39], [-11.37, 4.18, 19.46], [-13.79, 3.89, 20.91], [-12.12, 4.27, 21.01], [-11.94, 0.54, 21.64], [-11.37, 3.13, 22.09], [-9.69, 3.38, 22.42], [-12.15, 1.73, 22.73], [-13.84, 2.03, 23.04], [-14.31, 4.61, 23.47], [-9.74, 0.85, 24.14], [-11.44, 1.31, 24.25], [-8.97, 2.26, 6.96], [-7.47, 2.62, 7.38], [-6.88, 4.1, 7.49], [-6.52, 1.46, 8.12], [-4.82, 1.68, 8.36], [-7.27, 0.01, 8.64], [-8.95, 0.19, 8.93], [-9.48, 2.77, 9.6], [-4.85, 4.31, 10.05], [-6.53, 4.71, 10.11], [-8.95, 4.51, 11.59], [-7.28, 4.88, 11.65], [-7.02, 1.17, 12.18], [-6.52, 3.77, 12.74], [-4.85, 4.01, 13.06], [-7.27, 2.33, 13.3], [-8.95, 2.56, 13.61], [-9.44, 5.16, 14.17], [-4.85, 1.45, 14.71], [-6.52, 1.84, 14.77], [-8.95, 1.61, 16.25], [-7.27, 1.99, 16.31], [-7.02, 3.5, 16.85], [-6.52, 0.89, 17.41], [-4.85, 1.12, 17.73], [-7.27, 4.66, 17.96], [-8.95, 4.89, 18.28], [-9.44, 2.27, 18.84], [-4.86, 3.79, 19.37], [-6.53, 4.19, 19.47], [-8.94, 3.89, 20.94], [-7.27, 4.29, 21.04], [-7.04, 0.54, 21.7], [-6.5, 3.17, 22.11], [-4.82, 3.44, 22.36], [-7.21, 1.74, 22.8], [-8.91, 1.99, 23.08], [-9.52, 4.58, 23.51], [-4.63, 0.91, 24.02], [-6.31, 1.37, 24.26], [-4.12, 2.26, 6.96], [-2.62, 2.62, 7.38], [-2.03, 4.1, 7.49], [-1.67, 1.46, 8.12], [-19.37, 1.68, 8.36], [-2.42, 0.01, 8.64], [-4.1, 0.19, 8.93], [-4.63, 2.77, 9.6], [-0.0, 4.31, 10.05], [-1.68, 4.71, 10.11], [-4.1, 4.51, 11.59], [-2.43, 4.88, 11.65], [-2.17, 1.17, 12.18], [-1.68, 3.77, 12.74], [-0.0, 4.01, 13.06], [-2.43, 2.33, 13.3], [-4.1, 2.56, 13.61], [-4.59, 5.16, 14.17], [-0.0, 1.45, 14.71], [-1.68, 1.84, 14.77], [-4.1, 1.61, 16.25], [-2.43, 1.99, 16.31], [-2.17, 3.5, 16.85], [-1.68, 0.89, 17.41], [-0.0, 1.12, 17.73], [-2.43, 4.66, 17.96], [-4.1, 4.89, 18.28], [-4.59, 2.27, 18.84], [-0.01, 3.78, 19.35], [-1.68, 4.15, 19.42], [-4.1, 3.97, 20.89], [-2.43, 4.36, 20.95], [-2.12, 0.67, 21.4], [-1.67, 3.3, 22.06], [-19.39, 3.52, 22.34], [-2.36, 1.8, 22.55], [-4.02, 2.0, 22.83], [-4.51, 4.59, 23.48], [-19.32, 0.96, 24.03], [-1.63, 1.29, 24.02], [-18.67, 2.26, 6.96], [-17.16, 2.62, 7.38], [-16.58, 4.1, 7.49], [-16.21, 1.46, 8.12], [-14.52, 1.68, 8.36], [-16.97, 0.01, 8.64], [-18.65, 0.19, 8.93], [-19.18, 2.77, 9.6], [-14.55, 4.31, 10.05], [-16.23, 4.71, 10.11], [-18.65, 4.51, 11.59], [-16.98, 4.88, 11.65], [-16.72, 1.17, 12.18], [-16.22, 3.77, 12.74], [-14.55, 4.01, 13.06], [-16.97, 2.33, 13.3], [-18.65, 2.56, 13.61], [-19.14, 5.16, 14.17], [-14.55, 1.45, 14.71], [-16.22, 1.84, 14.77], [-18.65, 1.61, 16.25], [-16.97, 1.99, 16.31], [-16.72, 3.5, 16.85], [-16.22, 0.89, 17.41], [-14.55, 1.12, 17.73], [-16.97, 4.66, 17.96], [-18.65, 4.89, 18.28], [-19.14, 2.27, 18.84], [-14.54, 3.78, 19.37], [-16.21, 4.16, 19.42], [-18.64, 3.97, 20.87], [-16.98, 4.34, 20.94], [-16.74, 0.66, 21.4], [-16.24, 3.25, 22.06], [-14.57, 3.44, 22.37], [-17.03, 1.79, 22.54], [-18.68, 2.06, 22.86], [-19.06, 4.67, 23.43], [-14.72, 0.87, 24.02], [-16.38, 1.23, 24.02], [-17.27, 1.33, 37.44], [-19.2, 3.94, 37.84], [-17.26, 3.93, 34.92], [-19.2, 1.32, 34.87], [-17.25, 1.32, 32.14], [-19.19, 3.93, 32.14], [-17.26, 3.9, 29.36], [-19.2, 1.28, 29.37], [-17.13, 1.26, 26.16], [-19.2, 3.83, 26.7], [-1.75, 1.33, 37.44], [-3.69, 3.94, 37.84], [-1.74, 3.93, 34.92], [-3.68, 1.32, 34.87], [-1.74, 1.32, 32.14], [-3.68, 3.93, 32.14], [-1.73, 3.9, 29.38], [-3.67, 1.31, 29.36], [-2.02, 1.28, 26.2], [-3.74, 3.89, 26.74], [-5.63, 1.33, 37.44], [-7.57, 3.94, 37.84], [-5.62, 3.93, 34.92], [-7.56, 1.32, 34.87], [-5.62, 1.32, 32.14], [-7.56, 3.93, 32.14], [-5.61, 3.94, 29.43], [-7.51, 1.35, 29.49], [-5.85, 1.42, 26.51], [-7.61, 4.04, 26.72], [-9.51, 1.33, 37.44], [-11.45, 3.94, 37.84], [-9.5, 3.93, 34.92], [-11.44, 1.32, 34.87], [-9.5, 1.32, 32.14], [-11.44, 3.93, 32.14], [-9.49, 3.99, 29.51], [-11.51, 1.36, 29.45], [-9.46, 1.5, 26.93], [-11.35, 4.08, 26.83], [-13.39, 1.33, 37.44], [-15.32, 3.94, 37.84], [-13.38, 3.93, 34.92], [-15.32, 1.32, 34.87], [-13.37, 1.32, 32.14], [-15.31, 3.93, 32.14], [-13.42, 3.94, 29.39], [-15.36, 1.3, 29.37], [-12.89, 1.48, 26.11], [-15.24, 3.86, 26.68]], "relaxed_positions_A": [[-13.82, 2.26, 6.96], [-12.32, 2.62, 7.38], [-11.73, 4.1, 7.49], [-11.37, 1.46, 8.12], [-9.67, 1.68, 8.36], [-12.12, 0.01, 8.64], [-13.8, 0.19, 8.93], [-14.33, 2.77, 9.6], [-9.7, 4.31, 10.05], [-11.38, 4.71, 10.11], [-13.8, 4.51, 11.59], [-12.13, 4.88, 11.65], [-11.87, 1.17, 12.18], [-11.37, 3.77, 12.74], [-9.7, 4.01, 13.06], [-12.12, 2.33, 13.3], [-13.8, 2.56, 13.61], [-14.29, 5.16, 14.17], [-9.7, 1.45, 14.71], [-11.37, 1.84, 14.77], [-13.8, 1.61, 16.25], [-12.12, 1.99, 16.31], [-11.87, 3.5, 16.85], [-11.37, 0.89, 17.41], [-9.7, 1.12, 17.73], [-12.12, 4.66, 17.96], [-13.8, 4.89, 18.28], [-14.29, 2.27, 18.84], [-9.69, 3.78, 19.39], [-11.37, 4.18, 19.46], [-13.8, 3.91, 20.91], [-12.12, 4.28, 21.01], [-11.93, 0.56, 21.62], [-11.38, 3.15, 22.1], [-9.7, 3.4, 22.43], [-12.16, 1.74, 22.72], [-13.86, 2.03, 23.0], [-14.33, 4.62, 23.47], [-9.75, 0.86, 24.16], [-11.48, 1.28, 24.24], [-8.97, 2.26, 6.96], [-7.47, 2.62, 7.38], [-6.88, 4.1, 7.49], [-6.52, 1.46, 8.12], [-4.82, 1.68, 8.36], [-7.27, 0.01, 8.64], [-8.95, 0.19, 8.93], [-9.48, 2.77, 9.6], [-4.85, 4.31, 10.05], [-6.53, 4.71, 10.11], [-8.95, 4.51, 11.59], [-7.28, 4.88, 11.65], [-7.02, 1.17, 12.18], [-6.52, 3.77, 12.74], [-4.85, 4.01, 13.06], [-7.27, 2.33, 13.3], [-8.95, 2.56, 13.61], [-9.44, 5.16, 14.17], [-4.85, 1.45, 14.71], [-6.52, 1.84, 14.77], [-8.95, 1.61, 16.25], [-7.27, 1.99, 16.31], [-7.02, 3.5, 16.85], [-6.52, 0.89, 17.41], [-4.85, 1.12, 17.73], [-7.27, 4.66, 17.96], [-8.95, 4.89, 18.28], [-9.44, 2.27, 18.84], [-4.86, 3.79, 19.37], [-6.54, 4.19, 19.47], [-8.95, 3.9, 20.95], [-7.27, 4.3, 21.05], [-7.02, 0.55, 21.71], [-6.51, 3.17, 22.12], [-4.83, 3.44, 22.37], [-7.22, 1.74, 22.82], [-8.93, 1.99, 23.06], [-9.52, 4.58, 23.52], [-4.66, 0.91, 24.01], [-6.33, 1.36, 24.28], [-4.12, 2.26, 6.96], [-2.62, 2.62, 7.38], [-2.03, 4.1, 7.49], [-1.67, 1.46, 8.12], [-19.37, 1.68, 8.36], [-2.42, 0.01, 8.64], [-4.1, 0.19, 8.93], [-4.63, 2.77, 9.6], [-0.0, 4.31, 10.05], [-1.68, 4.71, 10.11], [-4.1, 4.51, 11.59], [-2.43, 4.88, 11.65], [-2.17, 1.17, 12.18], [-1.68, 3.77, 12.74], [-0.0, 4.01, 13.06], [-2.43, 2.33, 13.3], [-4.1, 2.56, 13.61], [-4.59, 5.16, 14.17], [-0.0, 1.45, 14.71], [-1.68, 1.84, 14.77], [-4.1, 1.61, 16.25], [-2.43, 1.99, 16.31], [-2.17, 3.5, 16.85], [-1.68, 0.89, 17.41], [-0.0, 1.12, 17.73], [-2.43, 4.66, 17.96], [-4.1, 4.89, 18.28], [-4.59, 2.27, 18.84], [-0.01, 3.79, 19.35], [-1.68, 4.15, 19.42], [-4.1, 3.98, 20.9], [-2.43, 4.37, 20.95], [-2.11, 0.68, 21.41], [-1.67, 3.3, 22.07], [-19.4, 3.52, 22.34], [-2.37, 1.81, 22.55], [-4.04, 1.99, 22.82], [-4.5, 4.58, 23.48], [-19.34, 0.95, 24.02], [-1.65, 1.29, 24.03], [-18.67, 2.26, 6.96], [-17.16, 2.62, 7.38], [-16.58, 4.1, 7.49], [-16.21, 1.46, 8.12], [-14.52, 1.68, 8.36], [-16.97, 0.01, 8.64], [-18.65, 0.19, 8.93], [-19.18, 2.77, 9.6], [-14.55, 4.31, 10.05], [-16.23, 4.71, 10.11], [-18.65, 4.51, 11.59], [-16.98, 4.88, 11.65], [-16.72, 1.17, 12.18], [-16.22, 3.77, 12.74], [-14.55, 4.01, 13.06], [-16.97, 2.33, 13.3], [-18.65, 2.56, 13.61], [-19.14, 5.16, 14.17], [-14.55, 1.45, 14.71], [-16.22, 1.84, 14.77], [-18.65, 1.61, 16.25], [-16.97, 1.99, 16.31], [-16.72, 3.5, 16.85], [-16.22, 0.89, 17.41], [-14.55, 1.12, 17.73], [-16.97, 4.66, 17.96], [-18.65, 4.89, 18.28], [-19.14, 2.27, 18.84], [-14.54, 3.78, 19.37], [-16.22, 4.16, 19.43], [-18.65, 3.99, 20.88], [-16.98, 4.36, 20.94], [-16.73, 0.68, 21.41], [-16.25, 3.26, 22.06], [-14.58, 3.46, 22.37], [-17.03, 1.8, 22.54], [-18.69, 2.05, 22.84], [-19.06, 4.65, 23.46], [-14.72, 0.89, 24.03], [-16.4, 1.24, 24.03], [-17.24, 1.29, 37.54], [-19.17, 3.9, 37.94], [-17.23, 3.89, 35.02], [-19.17, 1.28, 34.97], [-17.22, 1.28, 32.24], [-19.16, 3.89, 32.24], [-17.23, 3.86, 29.43], [-19.16, 1.25, 29.54], [-17.15, 1.2, 26.14], [-19.17, 3.79, 26.77], [-1.72, 1.29, 37.54], [-3.65, 3.9, 37.94], [-1.71, 3.89, 35.02], [-3.65, 1.28, 34.97], [-1.7, 1.28, 32.24], [-3.64, 3.89, 32.24], [-1.69, 3.87, 29.45], [-3.64, 1.27, 29.51], [-2.04, 1.24, 26.18], [-3.72, 3.86, 26.81], [-5.6, 1.29, 37.54], [-7.53, 3.9, 37.94], [-5.59, 3.89, 35.02], [-7.53, 1.28, 34.97], [-5.58, 1.28, 32.24], [-7.52, 3.89, 32.24], [-5.57, 3.89, 29.5], [-7.49, 1.3, 29.6], [-5.8, 1.35, 26.53], [-7.56, 3.96, 26.83], [-9.48, 1.29, 37.54], [-11.41, 3.9, 37.94], [-9.47, 3.89, 35.02], [-11.41, 1.28, 34.97], [-9.46, 1.28, 32.24], [-11.4, 3.89, 32.24], [-9.46, 3.93, 29.57], [-11.44, 1.31, 29.57], [-9.37, 1.38, 26.98], [-11.31, 3.98, 26.88], [-13.36, 1.29, 37.54], [-15.29, 3.9, 37.94], [-13.35, 3.89, 35.02], [-15.29, 1.28, 34.97], [-13.34, 1.28, 32.24], [-15.28, 3.89, 32.24], [-13.38, 3.89, 29.45], [-15.3, 1.27, 29.54], [-12.83, 1.37, 26.09], [-15.22, 3.81, 26.75]], "largest_force_eV_per_A": 0.067}, "run_times": ["structure search with the learned potential PET-MAD and D3 (210 atoms): 469 s on 16 vCPUs (AMD EPYC).", "r²SCAN+rVV10 potentials and edges of a bulk crystal in our DFT code (10 atoms): 12 s on 16 vCPUs (AMD EPYC).", "HSE06 band edges of a bulk crystal in our DFT code (10 atoms): 7 s on 16 vCPUs (AMD EPYC).", "r²SCAN+rVV10 relaxation of a slab in our DFT code, 3 runs (50 to 210 atoms): 163 to 919 s each on 16 vCPUs (AMD EPYC, Intel Xeon).", "r²SCAN+rVV10 single point of a slab in our DFT code, 3 runs (50 to 210 atoms): 110 to 536 s each on 16 vCPUs (AMD EPYC, Intel Xeon)."]}